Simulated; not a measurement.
{"formula": "Gd2MgRhO6", "space_group": "P2_1/c", "property": "Bader charges", "method": {"name": "r²SCAN, with Bader's analysis of the density", "program": "our DFT code", "known_error": "In our tests on over 100 crystals, our DFT code's and VASP's mean charges of an element differed by 0.01 e in the median, and by about 0.3 e at most, in perchlorates, where our DFT code's match a calculation with all the electrons."}, "notes": ["A Bader charge is not an oxidation state: in a salt it's usually smaller, and in an alloy it also counts how the atoms share the space.", "Our own script averages the atoms' charges, and gives any maximum of the density on a bond between two like atoms of a non-metal or metalloid to those atoms.", "Electrons between the atoms, as in an electride, count as an atom's unless the density has a maximum there.", "The remaining notes are on the crystal's structure and ground state.", "Without a U, r²SCAN can turn an insulating oxide or halide with moments into a metal.", "r²SCAN can give a metal moments that are too large, or that the real one lacks, and can choose the wrong order."], "caution": "The crystal's structure or ground state is in some doubt; see the notes after the results.", "values": {"mean_charges_e": {"Gd": 2.16, "Mg": 1.75, "Rh": 1.57, "O": -1.28}, "mean_basin_volumes_Å3": {"Gd": 13.9, "Mg": 4.4, "Rh": 10.6, "O": 12.2}}, "structure": {"cell": {"a": 5.353, "b": 5.666, "c": 9.352, "beta": 125.17}, "sites": [["Gd", "4e", 0.2684, 0.0687, 0.7478], ["Mg", "2a", 0, 0, 0], ["Rh", "2d", 0.5, 0, 0.5], ["O", "4e", 0.1462, 0.0344, 0.2535], ["O", "4e", 0.2495, 0.6973, 0.0562], ["O", "4e", 0.3699, 0.2038, 0.0557]], "relaxed_in": "r²SCAN", "starting_structure": "a guess, made by putting other elements into another crystal's structure, and relaxing or resizing it with learned potentials"}, "ground_state": {"method": "r²SCAN", "program": "our DFT code", "energy_above_hull_meV_per_atom": 2, "magnetic_order": "ferrimagnetic", "kind_of_order_is_decided_in_this_method": false}, "notes_on_the_results": {"notes": ["The remaining notes are on the crystal's structure and ground state.", "The magnetic order is undecided, since the lowest states are too close to rank with confidence.", "The gap depends on the order: in r²SCAN and on the same k-points, another state, with opposed spins and no net moment, has a gap of 0.24 eV.", "The ground state leaves out spin–orbit coupling, which is strong on Rh, and can change or remove the moments, and with them the order and any gap."]}, "run_times": {"this_property": ["Our DFT code, r²SCAN single point with Bader charges (20 atoms, 420 k-points, spin-polarised): 3.2 min on 16 vCPUs (Intel Xeon)."]}}